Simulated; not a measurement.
{"material": "amorphous Al₆₅Si₃₅ oxynitride with 34% N", "family": "silicate, aluminate and oxynitride glasses", "design": {"Al": 65, "Mg": 0, "Sr": 0, "La": 0, "Y": 0, "Sc": 0, "Ta": 0, "Ti": 0, "nitrogen": 34}, "nominal_atomic_percent": {"Al": 26.73, "Si": 14.39, "O": 38.86, "N": 20.02}, "method": "One small cell of this glass, which a learned potential quenched from the melt. r²SCAN in the DFT code relaxed the atoms without spin, in a cell whose volume the potential had set, and HSE06 was run on the result. A gap lies between a cell's highest filled and lowest empty levels at Γ, so tail and defect states count. The formation energy is from the elements' crystals and O₂ and N₂ molecules, with no correction. The quench is many orders of magnitude faster than any real melt's, and the glass has no hydrogen or pores, so a deposited film may be denser or lighter. This composition may crystallise, unmix or lose nitrogen when it is really melted.", "check_against_measurements": "None of these values has been checked against measurements.", "atoms_in_the_cell": {"Al": 20, "N": 16, "O": 30, "Si": 12}, "shows_crystalline_order": false, "formation_energy_ev_per_atom": -2.325, "r2scan_gap_ev": 3.751, "hse06_gap_ev": 4.673, "relaxation": {"converged": true, "steps": 6, "energy_change_ev": -0.069, "largest_force_left_ev_per_angstrom": 0.029}, "structure_from_the_learned_potential": {"cubic_cell_side_angstrom": 9.726, "positions_angstrom": {"Al": [[0.12, 0.1, 9.317], [3.182, 3.451, 1.839], [0.457, 0.525, 4.206], [7.605, 8.805, 5.964], [8.852, 5.712, 5.59], [4.984, 0.519, 6.794], [9.611, 2.841, 1.588], [7.263, 6.208, 7.835], [1.519, 7.141, 0.363], [2.847, 0.684, 4.354], [6.724, 3.755, 0.823], [6.835, 0.993, 8.739], [8.022, 1.977, 4.602], [2.125, 9.697, 7.061], [5.116, 0.848, 1.258], [4.127, 8.605, 9.235], [0.594, 3.184, 4.3], [1.985, 0.446, 1.321], [4.494, 3.344, 8.312], [3.945, 5.318, 0.19]], "N": [[9.237, 2.071, 3.225], [3.639, 5.209, 1.942], [6.387, 2.723, 4.373], [3.038, 3.541, 9.587], [0.532, 6.157, 1.575], [8.332, 7.273, 6.704], [4.856, 5.267, 4.502], [1.91, 9.04, 5.31], [4.457, 0.863, 5.11], [8.57, 4.104, 0.674], [7.678, 6.713, 9.609], [0.895, 1.712, 0.406], [0.651, 8.965, 7.816], [2.352, 6.548, 3.755], [5.783, 9.05, 0.082], [4.077, 2.022, 2.565]], "O": [[1.467, 3.782, 2.552], [6.583, 8.227, 4.706], [1.102, 8.79, 0.688], [8.292, 4.801, 7.233], [4.796, 7.559, 2.877], [0.321, 4.978, 4.292], [8.168, 9.559, 9.658], [3.448, 6.849, 6.125], [3.26, 6.999, 9.543], [3.536, 0.182, 0.617], [3.779, 9.166, 7.598], [8.127, 2.109, 8.126], [5.715, 6.244, 7.119], [1.626, 1.891, 4.864], [0.896, 6.637, 6.156], [8.605, 0.292, 5.066], [9.076, 2.948, 5.761], [6.3, 4.451, 2.35], [5.492, 4.486, 9.38], [5.273, 1.832, 7.97], [5.866, 0.316, 2.892], [6.354, 1.994, 0.588], [6.654, 9.709, 7.122], [0.65, 3.547, 8.052], [7.522, 5.219, 4.616], [2.268, 1.571, 7.771], [4.011, 4.314, 6.957], [0.418, 6.439, 8.807], [1.756, 0.229, 2.988], [7.344, 8.106, 2.128]], "Si": [[4.55, 5.635, 6.181], [6.301, 4.43, 3.958], [8.999, 5.727, 0.459], [7.224, 8.269, 0.492], [4.0, 6.149, 3.272], [1.741, 2.635, 8.863], [8.922, 3.274, 7.39], [2.166, 7.349, 5.271], [6.156, 8.406, 3.203], [5.183, 1.664, 3.833], [0.138, 7.435, 7.443], [1.238, 5.503, 2.957]]}}, "structure_relaxed_by_dft": {"cubic_cell_side_angstrom": 9.726, "positions_angstrom": {"Al": [[0.126, 0.101, 9.331], [3.195, 3.468, 1.838], [0.436, 0.555, 4.199], [7.603, 8.797, 5.95], [8.823, 5.687, 5.595], [4.989, 0.52, 6.787], [9.601, 2.833, 1.584], [7.264, 6.211, 7.832], [1.537, 7.137, 0.382], [2.83, 0.659, 4.378], [6.715, 3.766, 0.825], [6.824, 0.985, 8.745], [8.001, 1.987, 4.581], [2.12, 9.702, 7.071], [5.116, 0.86, 1.257], [4.134, 8.619, 9.224], [0.591, 3.183, 4.309], [2.007, 0.444, 1.34], [4.492, 3.338, 8.3], [3.951, 5.328, 0.169]], "N": [[9.239, 2.08, 3.226], [3.64, 5.229, 1.919], [6.37, 2.713, 4.347], [3.035, 3.549, 9.579], [0.524, 6.169, 1.588], [8.346, 7.263, 6.696], [4.858, 5.265, 4.499], [1.902, 9.028, 5.326], [4.44, 0.855, 5.107], [8.568, 4.108, 0.692], [7.675, 6.714, 9.603], [0.908, 1.714, 0.41], [0.638, 8.983, 7.819], [2.36, 6.532, 3.776], [5.8, 9.073, 0.047], [4.066, 2.024, 2.543]], "O": [[1.487, 3.795, 2.585], [6.582, 8.212, 4.695], [1.118, 8.792, 0.696], [8.278, 4.781, 7.244], [4.786, 7.565, 2.881], [0.311, 4.983, 4.3], [8.18, 9.556, 9.678], [3.482, 6.866, 6.123], [3.269, 7.011, 9.53], [3.545, 0.176, 0.619], [3.779, 9.176, 7.592], [8.125, 2.092, 8.119], [5.731, 6.25, 7.109], [1.611, 1.88, 4.883], [0.928, 6.634, 6.189], [8.592, 0.297, 5.05], [9.066, 2.943, 5.754], [6.302, 4.479, 2.34], [5.49, 4.486, 9.366], [5.272, 1.824, 7.97], [5.855, 0.307, 2.881], [6.363, 2.0, 0.593], [6.658, 9.703, 7.11], [0.648, 3.529, 8.041], [7.512, 5.201, 4.618], [2.292, 1.58, 7.772], [4.022, 4.326, 6.959], [0.419, 6.454, 8.826], [1.74, 0.222, 3.0], [7.33, 8.091, 2.122]], "Si": [[4.562, 5.638, 6.177], [6.291, 4.417, 3.945], [8.995, 5.726, 0.475], [7.223, 8.268, 0.489], [4.011, 6.148, 3.269], [1.744, 2.632, 8.857], [8.916, 3.257, 7.387], [2.181, 7.341, 5.294], [6.15, 8.404, 3.2], [5.159, 1.65, 3.825], [0.15, 7.443, 7.449], [1.243, 5.501, 2.966]]}}, "run_times": ["a learned potential's quench at 7 K/ps in LAMMPS, 4 melts to a run, 4 runs (399 to 401 atoms): 4,888 to 5,577 s each on 4 vCPUs (AMD EPYC).", "a learned potential's quench of 6 small cells in LAMMPS (80 atoms): 223 s on 4 vCPUs (AMD EPYC).", "r²SCAN relaxation, 6 runs (78 to 80 atoms): 19 to 36 s each on 16 vCPUs (Intel Xeon).", "r²SCAN single point, 6 runs (78 to 80 atoms): 6 to 12 s each on 16 vCPUs (Intel Xeon).", "HSE06 single point, 6 runs (78 to 80 atoms): 18 to 28 s each on 16 vCPUs (Intel Xeon)."]}